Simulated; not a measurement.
{"formula": "La5Pt2As", "space_group": "I4/mcm", "property": "Bader charges", "method": {"name": "r²SCAN, with Bader's analysis of the density", "program": "our DFT code", "known_error": "In our tests on over 100 crystals, our DFT code's and VASP's mean charges of an element differed by 0.01 e in the median, and by about 0.3 e at most, in perchlorates, where our DFT code's match a calculation with all the electrons."}, "notes": ["Sites are numbered by element in the order of the structure's list, and are given only where an element's atoms differ by 0.05 e or more.", "A Bader charge is not an oxidation state: in a salt it's usually smaller, and in an alloy it also counts how the atoms share the space.", "Our own script averages the atoms' charges, and gives any maximum of the density on a bond between two like atoms of a non-metal or metalloid to those atoms.", "Electrons between the atoms, as in an electride, count as an atom's unless the density has a maximum there.", "The values leave out spin–orbit coupling."], "values": {"mean_charges_e": {"La": 1.21, "Pt": -2.1, "As": -1.83}, "charges_of_unlike_sites_e": {"La1": 1.32, "La2": 1.18}, "mean_basin_volumes_Å3": {"La": 25.1, "Pt": 32.1, "As": 35.6}}, "structure": {"cell": {"a": 8.256, "c": 13.227}, "sites": [["La", "4c", 0, 0, 0], ["La", "16l", 0.1608, 0.6608, 0.142], ["Pt", "8h", 0.3638, 0.8638, 0], ["As", "4a", 0, 0, 0.25]], "relaxed_in": "r²SCAN", "starting_structure": "a guess, made by putting other elements into a structure that a learned potential had relaxed, and scaling its cell"}, "ground_state": {"method": "r²SCAN", "program": "our DFT code", "energy_above_hull_meV_per_atom": 86, "magnetic_order": "none"}, "run_times": {"this_property": ["Our DFT code, r²SCAN single point with Bader charges (16 atoms, 200 k-points): 97 s on 4 vCPUs (Intel Xeon)."]}}